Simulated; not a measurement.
{"series": "Co clusters on Co(0001)", "what_changes": "the number of atoms", "about": "These values are gathered from the members' own records, and the series may have further members that aren't given here. A pair of members is compared in the methods that have both. The methods disagree on it if two put it in opposite orders, each by more than any stated margin, and it's otherwise too close to tell if one is within that margin. Signs are counted likewise. A percentage is null where the mean size is within the margin. Agreement between methods doesn't show that they're right.", "quantities": [{"quantity": "binding of the last atom, against a lone adatom, in eV", "methods_and_checks": ["Slab DFT in our DFT code, on the lowest flat and heaped clusters that a search with learned potentials and DFT found. Each semilocal method relaxed those, and any hybrid's or VASP's values are single points. A positive binding is a gain. One that breaks or much stretches a bond of the slab counts as reacted, and is used only where no other was found, or where most clusters react. A cluster is heaped if an atom sits on top of others, or stands over 1.2 Å above one and clearly further from the slab, so an upright one counts. Any other is called flat, and can be tilted, puckered or even three-dimensional. Either may be a saddle. This method missed our own marks against measurements. In r²SCAN+rVV10, dimers' binding on metals had a median error of 47% (0.09 eV; always guessing the measured median gives 34%), too strong in 6 of 14, with the right sign in 10 of 11 changes over 0.1 eV. Lone atoms' binding, nearly all on metals, had a median error of 26% (0.53 eV; always guessing the measured median gives 15%), too strong in 21 of 26, with the right sign in 48 of 62 changes over 0.1 eV. Whether the flat cluster of six is the lower gave the observed wetting in 50 of 59 pairs, and wrongly said 'wets' in 9 and 'does not wet' in 0, while guessing that metals alone are wetted gets 50. No nitride, silica or passivated face was among these. The search can miss a form's lowest cluster, and the slab, its mesh or a sheet's cell can be too small. A search of twice the effort from another seed, on 25 random pairs whose surface mostly stays intact, ended over 0.1 eV lower for 8 of 129 structures and as much higher for 1 (by at most 1.2 eV, or 11% of that one's binding against free atoms). It found 6 forms that the first hadn't, and missed 3. With a denser mesh (and a metal one layer thicker) or a wider sheet, the binding per atom of 12 clusters of four against free atoms moved by at most 0.09 eV (2%). Heaped less flat moved by at most 0.11 eV (10% of its mean size), but for one case whose new search missed the lowest heap, by 2.0 eV."], "members": [{"member": "2 atoms", "RPBE": 0.16, "r²SCAN+rVV10": 0.13}, {"member": "3 atoms", "RPBE": 0.55, "r²SCAN+rVV10": 0.5}, {"member": "4 atoms", "RPBE": 0.5, "r²SCAN+rVV10": 0.39}, {"member": "5 atoms", "RPBE": 0.67, "r²SCAN+rVV10": 0.55}, {"member": "6 atoms", "note": "Its own record lists doubts.", "RPBE": 0.72, "r²SCAN+rVV10": 0.6}], "agreement": {"margin": 0.05, "r²SCAN+rVV10 against RPBE": {"on_each_member's_sign": {"agree": 5, "disagree": 0}, "on_each_pair's_order": {"agree": 7, "disagree": 0, "too_close_to_tell": 3}, "mean_difference": -0.086, "mean_absolute_difference_as_percent_of_the_mean_size": 16.5, "mean_absolute_difference_in_changes_between_members_as_percent_of_their_mean_size": 19.4}}}, {"quantity": "energy per atom over the bulk metal, in eV", "methods_and_checks": ["Slab DFT in our DFT code, on the lowest flat and heaped clusters that a search with learned potentials and DFT found. Each semilocal method relaxed those, and any hybrid's or VASP's values are single points. A positive binding is a gain. One that breaks or much stretches a bond of the slab counts as reacted, and is used only where no other was found, or where most clusters react. A cluster is heaped if an atom sits on top of others, or stands over 1.2 Å above one and clearly further from the slab, so an upright one counts. Any other is called flat, and can be tilted, puckered or even three-dimensional. Either may be a saddle. This method missed our own marks against measurements. In r²SCAN+rVV10, dimers' binding on metals had a median error of 47% (0.09 eV; always guessing the measured median gives 34%), too strong in 6 of 14, with the right sign in 10 of 11 changes over 0.1 eV. Lone atoms' binding, nearly all on metals, had a median error of 26% (0.53 eV; always guessing the measured median gives 15%), too strong in 21 of 26, with the right sign in 48 of 62 changes over 0.1 eV. Whether the flat cluster of six is the lower gave the observed wetting in 50 of 59 pairs, and wrongly said 'wets' in 9 and 'does not wet' in 0, while guessing that metals alone are wetted gets 50. No nitride, silica or passivated face was among these. The search can miss a form's lowest cluster, and the slab, its mesh or a sheet's cell can be too small. A search of twice the effort from another seed, on 25 random pairs whose surface mostly stays intact, ended over 0.1 eV lower for 8 of 129 structures and as much higher for 1 (by at most 1.2 eV, or 11% of that one's binding against free atoms). It found 6 forms that the first hadn't, and missed 3. With a denser mesh (and a metal one layer thicker) or a wider sheet, the binding per atom of 12 clusters of four against free atoms moved by at most 0.09 eV (2%). Heaped less flat moved by at most 0.11 eV (10% of its mean size), but for one case whose new search missed the lowest heap, by 2.0 eV."], "members": [{"member": "2 atoms", "RPBE": 0.91, "r²SCAN+rVV10": 0.87}, {"member": "3 atoms", "RPBE": 0.76, "r²SCAN+rVV10": 0.73}, {"member": "4 atoms", "RPBE": 0.69, "r²SCAN+rVV10": 0.68}, {"member": "5 atoms", "RPBE": 0.62, "r²SCAN+rVV10": 0.62}, {"member": "6 atoms", "note": "Its own record lists doubts.", "RPBE": 0.56, "r²SCAN+rVV10": 0.58}], "agreement": {"margin": 0.04, "r²SCAN+rVV10 against RPBE": {"on_each_member's_sign": {"agree": 5, "disagree": 0}, "on_each_pair's_order": {"agree": 9, "disagree": 0, "too_close_to_tell": 1}, "mean_difference": -0.012, "mean_absolute_difference_as_percent_of_the_mean_size": 2.8, "mean_absolute_difference_in_changes_between_members_as_percent_of_their_mean_size": 17.9}}}, {"quantity": "heaped less flat, for the whole cluster (positive if flat is lower), in eV", "methods_and_checks": ["Slab DFT in our DFT code, on the lowest flat and heaped clusters that a search with learned potentials and DFT found. Each semilocal method relaxed those, and any hybrid's or VASP's values are single points. A positive binding is a gain. One that breaks or much stretches a bond of the slab counts as reacted, and is used only where no other was found, or where most clusters react. A cluster is heaped if an atom sits on top of others, or stands over 1.2 Å above one and clearly further from the slab, so an upright one counts. Any other is called flat, and can be tilted, puckered or even three-dimensional. Either may be a saddle. This method missed our own marks against measurements. In r²SCAN+rVV10, dimers' binding on metals had a median error of 47% (0.09 eV; always guessing the measured median gives 34%), too strong in 6 of 14, with the right sign in 10 of 11 changes over 0.1 eV. Lone atoms' binding, nearly all on metals, had a median error of 26% (0.53 eV; always guessing the measured median gives 15%), too strong in 21 of 26, with the right sign in 48 of 62 changes over 0.1 eV. Whether the flat cluster of six is the lower gave the observed wetting in 50 of 59 pairs, and wrongly said 'wets' in 9 and 'does not wet' in 0, while guessing that metals alone are wetted gets 50. No nitride, silica or passivated face was among these. The search can miss a form's lowest cluster, and the slab, its mesh or a sheet's cell can be too small. A search of twice the effort from another seed, on 25 random pairs whose surface mostly stays intact, ended over 0.1 eV lower for 8 of 129 structures and as much higher for 1 (by at most 1.2 eV, or 11% of that one's binding against free atoms). It found 6 forms that the first hadn't, and missed 3. With a denser mesh (and a metal one layer thicker) or a wider sheet, the binding per atom of 12 clusters of four against free atoms moved by at most 0.09 eV (2%). Heaped less flat moved by at most 0.11 eV (10% of its mean size), but for one case whose new search missed the lowest heap, by 2.0 eV."], "members": [{"member": "4 atoms", "RPBE": 0.98, "r²SCAN+rVV10": 1.13}, {"member": "5 atoms", "RPBE": 0.81, "r²SCAN+rVV10": 0.84}, {"member": "6 atoms", "note": "Its own record lists doubts.", "RPBE": 0.93, "r²SCAN+rVV10": 1.08}], "agreement": {"margin": 0.05, "r²SCAN+rVV10 against RPBE": {"on_each_member's_sign": {"agree": 3, "disagree": 0}, "on_each_pair's_order": {"agree": 2, "disagree": 0, "too_close_to_tell": 1}, "mean_difference": 0.11, "mean_absolute_difference_as_percent_of_the_mean_size": 12.1, "mean_absolute_difference_in_changes_between_members_as_percent_of_their_mean_size": 70.6}}}]}